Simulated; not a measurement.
{"formula": "Rb2Ge3P3", "space_group": "C2/m", "property": "Bader charges", "method": {"name": "r²SCAN+rVV10, with Bader's analysis of the density", "program": "our DFT code", "known_error": "In our tests on over 100 crystals, our DFT code's and VASP's mean charges of an element differed by 0.01 e in the median, and by about 0.3 e at most, in perchlorates, where our DFT code's match a calculation with all the electrons."}, "notes": ["Sites are numbered by element in the order of the structure's list, and are given only where an element's atoms differ by 0.05 e or more.", "A Bader charge is not an oxidation state: in a salt it's usually smaller, and in an alloy it also counts how the atoms share the space.", "Our own script averages the atoms' charges, and gives any maximum of the density on a bond between two like atoms of a non-metal or metalloid to those atoms.", "The remaining notes are on the crystal's structure and ground state.", "The gap in r²SCAN+rVV10 is typically 20 to 30% too narrow, by our tests."], "values": {"mean_charges_e": {"Rb": 0.77, "Ge": 0.36, "P": -0.88}, "charges_of_unlike_sites_e": {"Ge1": 0.11, "Ge2": 0.29, "Ge3": 0.69, "P1": -1.02, "P2": -0.82, "P3": -0.8}, "mean_basin_volumes_Å3": {"Rb": 28.7, "Ge": 21.7, "P": 30.9}}, "structure": {"cell": {"a": 18.472, "b": 3.661, "c": 12.784, "beta": 95.56}, "sites": [["Rb", "4i", 0.138, 0, 0.0384], ["Rb", "4i", 0.1843, 0, 0.3761], ["Ge", "4i", 0.0169, 0, 0.2411], ["Ge", "4i", 0.0394, 0, 0.5847], ["Ge", "4i", 0.3422, 0, 0.2366], ["P", "4i", 0.2317, 0, 0.8082], ["P", "4i", 0.3798, 0, 0.4207], ["P", "4i", 0.4517, 0, 0.1593]], "relaxed_in": "r²SCAN+rVV10", "starting_structure": "a guess, made by putting other elements into another crystal's structure, and relaxing or resizing it with learned potentials"}, "ground_state": {"method": "r²SCAN+rVV10", "program": "our DFT code", "energy_above_hull_meV_per_atom": 0, "magnetic_order": "none"}, "run_times": {"this_property": ["Our DFT code, r²SCAN+rVV10 single point with Bader charges (16 atoms, 120 k-points): 21 s on 16 vCPUs (Intel Xeon)."]}}